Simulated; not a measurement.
{"formula": "CsCl4", "space_group": "P2_1/c", "property": "orbital make-up of the electronic states", "method": {"name": "r²SCAN+rVV10, with Löwdin's projections of the states", "program": "our DFT code", "known_error": "In our tests on 61 crystals, our DFT code and VASP agreed within 0.05 eV on a centre and 1 point on a share nine times in ten, but another choice of orbitals often changes a share by 10 to 60% of itself, and typically moves a centre by 0.1 eV, or by 0.3 for an early metal's d and 0.7 for a metal's p."}, "notes": ["Our DFT code projects the states on free atoms' orbitals, made orthogonal by Löwdin's method, and our own script averages over energy, so counts and shares are approximate.", "A shell's centre is the mean energy of the middle 80% of its filled states, over all its element's atoms, and its marks are the means around their 10% and 90% points. Its count includes its share of the bonds, so a formally empty shell has one too.", "Energies are from the valence-band top, and states are counted down to −17 eV. A shell may have gaps between its marks, so its centre is a mean and needn't be a level. Weight in a distant band can pull a mark far out, and the centre too.", "The shares of the highest filled and the lowest empty state are means over any states that are degenerate with them. Those within 0.3 eV can differ, since a flatter band nearby can outweigh that state.", "The rest of the states lies in shells that aren't named, such as most elements' outer s, or in no orbital, as between the atoms. Most metals' empty p shells aren't projected on, so their neighbours' counts and shares take in part of that weight.", "The empty d shell of Cs isn't projected on, so the other atoms' shares take in part of that weight.", "These states are calculated without spin–orbit coupling, which would split Cs 5p.", "The remaining notes are on the crystal's structure and ground state.", "DFT overbinds the Cl₃⁻ ion. In our test of the free ion, Cl⁻ and Cl₂ bind by 1.07 eV in CCSD(T), but by 1.50 in r²SCAN and 1.29 in HSE06. So a crystal that holds it can seem more stable than it is, by about that difference for each ion. In our tests on three salts of Br₃⁻ and I₃⁻, which are measured from the solid halogens, r²SCAN and HSE06 differed by under 0.1 eV, against 0.6 to 0.7 for those of F₃⁻.", "The gap of a halide in r²SCAN+rVV10 is typically 25 to 35% too narrow, by our tests."], "structure": {"cell": {"a": 8.849, "b": 7.517, "c": 10.198, "beta": 114.35}, "sites": [["Cs", "4e", 0.2215, 0.1428, 0.3052], ["Cl", "4e", 0.0507, 0.6261, 0.9985], ["Cl", "4e", 0.1792, 0.5431, 0.4631], ["Cl", "4e", 0.3704, 0.7027, 0.3952], ["Cl", "4e", 0.4627, 0.1341, 0.6703]], "relaxed_in": "r²SCAN+rVV10", "starting_structure": "a guess, made by putting other elements into another crystal's structure, and relaxing or resizing it with learned potentials"}, "values": {"filled_shells": {"Cs 5p": {"electrons_per_atom": 6.0, "centre_eV": -6.07, "lower_mark_eV": -6.2, "upper_mark_eV": -5.3}, "Cl 3p": {"electrons_per_atom": 5.2, "centre_eV": -1.81, "lower_mark_eV": -4.9, "upper_mark_eV": -0.2}}, "shares_within_0.3_eV_of_the_valence_band_top_percent": {"Cl 3p": 99, "the rest": 1}, "shares_within_0.3_eV_of_the_conduction_band_bottom_percent": {"Cl 3p": 93, "the rest": 7}, "shares_of_the_highest_filled_state_percent": {"Cl 3p": 99, "the rest": 1}, "shares_of_the_lowest_empty_state_percent": {"Cl 3p": 92, "the rest": 8}}, "ground_state": {"method": "r²SCAN+rVV10", "program": "our DFT code", "energy_above_hull_meV_per_atom": 1, "magnetic_order": "none"}, "notes_on_the_results": {"notes": ["The highest energy at which Cs 5p holds most of the states is −5.93 eV, and the next band begins 0.70 eV above that."]}, "run_times": {"this_property": ["Our DFT code, r²SCAN+rVV10 single point with density of states (20 atoms, 36 k-points, 336-point k-mesh for the density of states): 97 s on 16 vCPUs (Intel Xeon)."]}}